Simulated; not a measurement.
{"material": "Fm-3m ErAs(100) on F-43m ScAuSn(100)", "family": "metals on semiconductors and insulators", "design": {"substrate": "ScAuSn", "film": "ErAs", "fit": 1}, "method": "One abrupt interface between two stoichiometric slabs in vacuum, at 0 K, with the film strained to the substrate. Indices are on the axes of each space group's standard setting. Each crystal was relaxed beforehand in r²SCAN+rVV10 in VASP. The learned potential PET-MAD ranked its faces and endings, and with D3 chose the arrangement, and but for magnetic metals and some other magnets set the film's thinning and inner displacements and each slab's far face, which DFT holds as they are. r²SCAN+rVV10 in our DFT code (PAW, 480 eV, dipole correction) relaxed up to 6 Å on each side of the interface, and the same atoms of each slab alone, for up to three pairs of endings. The values are those of the pair with the highest work of separation less the cost of its two cuts, which is the potential's less what the bare slabs gain in DFT. Band edges are those of the unstrained bulk crystals in HSE06, plus any spin–orbit shift from r²SCAN in VASP, lined up by the atoms' potentials in each slab's middle, and followed to the interface along any field there.", "check_against_measurements": {"summary": "The barriers were compared with published measurements on 249 pairs, whatever face was measured and with a pair's two barriers related by its measured gap, and were 0.45 eV off for electrons and 0.53 for holes (root mean square), with the largest misses on wide gaps. Their differences between two substrates under one metal beat predicting none, though for electrons only narrowly without the gaps of over 5 eV, but those between two metals on one substrate didn't: they were 0.44 eV off against 0.38, though 70% of those measured at 0.2 eV or more had the right sign. The works were compared with those of 62 pairs, mostly from liquid drops on ceramics or glass and then raised by 28% (the median by which the solid metals' calculated surface energies exceed their liquids' measured surface tensions), and were 0.76 J/m² too high on average, most of all on nitrides, SiC and diamond, and their differences were worse than predicting none (1.04 against 0.54 J/m²). The dipole is unchecked. Where two metals' barriers were calculated to differ by 0.65 eV or more, the measured difference was typically a third of that, so a ranking of metals is the calculation's, and may not hold in real contacts. The 25 electron barriers that were calculated at 0.6 eV or less, with 1.5 eV or more for holes, were 0.5 eV too low on average. About a fifth of the library was added after this comparison: most of its magnets, ordered alloys and semimetals, every crystal of over 24 atoms, and those with Pr, Nd or a noble gas. Eleven electron barriers with those metals, seven of them Cr's, were then 0.77 eV off, or 0.43 without Cr on BN, which was 2.2 eV too low. Three more were stopped unfinished.", "properties": {"electron barrier": {"bar": "missed, with an error in a change of substrate of 0.63 eV, against a bar of 0.40 and 1.31 for predicting no change", "least_change_taken_as_resolved": "0.65 eV"}, "hole barrier": {"bar": "missed, with an error in a change of substrate of 0.80 eV, against a bar of 0.40 and 1.71 for predicting no change", "least_change_taken_as_resolved": "0.8 eV"}}, "failed": {"a barrier's change between two metals on one substrate": "an error of 0.44 eV, against a bar of 0.40 and 0.38 for predicting no change", "work of separation": "an error in a change of 1.04 J/m², against a bar of 0.45 and 0.54 for predicting no change"}}, "known_limit": "Against measurements of liquid metals on crystals with a gap, this method's works of separation did worse than predicting no change. They are those of ideal, clean faces, and can be many times the measured ones, above all on diamond, SiC and nitrides. Where our DFT code holds a lanthanide's 4f shell in the core, it uses pslibrary's PAW files with an added f projector. That projector was set by agreement with VASP, so a repeat in VASP isn't wholly independent. Our DFT code often warns that a k-mesh, which is shifted off Γ, lacks the crystal's symmetry. For 107 bulk crystals with that warning, the HSE06 gaps were within 0.1 eV of VASP's. Its effect on the slabs is untested.", "warnings": ["The 4f electrons of Er are held in the core, as for a trivalent atom, by pslibrary's PAW files with an added f projector that was set by agreement with VASP.", "Nothing tests how far the two crystals would react in time, or whether this interface could be grown. Other faces, endings or oxygen contents can give very different values."], "caution": "Some of these results are doubtful; see the notes after them.", "substrate": {"formula": "ScAuSn", "space_group": "F-43m", "lattice_lengths_A": [6.45, 6.45, 6.45], "face": "(100)", "cells_in_the_ending": 2, "outer_planes_before_relaxing": "Au, Sc₂Sn₂ at 1.6 Å", "on_the_relaxed_bare_face": "each element's outermost atom lies at a depth of 0.0 Å for Au, 1.0 Å for Sn and 1.2 Å for Sc", "hse06_gap_eV": 0.16, "r2scan_rvv10_gap_without_spin_orbit_coupling_eV": 0.22, "spin_orbit_coupling_included": true, "bare_ionisation_energy_eV": 3.96, "bare_electron_affinity_eV": 3.81}, "film": {"formula": "ErAs", "space_group": "Fm-3m", "lattice_lengths_A": [5.739, 5.739, 5.739], "face": "(100)", "cells_in_the_ending": 1, "outer_planes_before_relaxing": "ErAs, ErAs at 2.9 Å", "on_the_relaxed_bare_face": "each element's outermost atom lies at a depth of 0.0 Å for As and 0.2 Å for Er", "note": "The lattice lengths are the unstrained crystal's, and the bare levels the strained film's.", "bare_work_function_eV": 4.09}, "fit": "5 cells of ErAs(100) on 4 of ScAuSn(100), with [031] along [01-1], in 83.2 Å² and 134 atoms; the film is strained by +0.5% and +0.5% in the plane and +0.1% along its normal", "values": {"electron_barrier_eV": 0.33, "hole_barrier_eV": -0.17, "work_of_separation_J_per_m2": 1.25, "shortest_distance_across_A": 2.72, "interface_dipole_eV": -0.04}, "standard_errors": {"electron_barrier_eV": 0.2, "hole_barrier_eV": 0.2, "interface_dipole_eV": 0.2}, "definitions": {"electron_barrier_eV": "The substrate's conduction edge less the Fermi level.", "hole_barrier_eV": "The Fermi level less the substrate's valence edge.", "work_of_separation_J_per_m2": "The energy to part the interface into two relaxed slabs, with the film still strained.", "shortest_distance_across_A": "The shortest distance between an atom of the substrate and one of the film.", "interface_dipole_eV": "How far joining raises the film's levels against the substrate's, from where a common vacuum level puts them.", "standard_errors": "Rough allowances for tied endings, a field in a slab, charge in r²SCAN's bands or a semimetal's gap on the k-mesh. They aren't statistical, and leave out the method's own error."}, "search": ["the learned potential PET-MAD, with D3's dispersion, relaxed 32 placings, and has a work of separation of 1.15 J/m² for this one", "ScAuSn(100) is made neutral by a partly filled outer plane, and ends, before relaxing and in 2 cells of its face, in Au, Sc₂Sn₂ at 1.6 Å", "ErAs ends, before relaxing and in one cell of its face, in ErAs, ErAs at 2.9 Å", "the potential has no spin, and was given Y in place of Er"], "other_endings": [], "bonding": "shortest distance across 2.72 Å (As–Au, the film's atom first); contacts within 1.17 times their covalent radii and 0.7 Å of both atoms' shortest: As–Au 4.8 per nm² at 2.72–2.73 Å, Er–Au 4.8 per nm² at 2.93–2.94 Å, As–Sc 2.4 per nm² at 3.20–3.21 Å, Er–Sn 4.8 per nm² at 3.46–3.73 Å, Er–Sc 4.8 per nm² at 3.63–3.74 Å", "structure": {"cell_A": [[0.0, 9.121, 0.0], [-9.121, 0.0, 0.0], [0.0, 0.0, 50.4]], "symbols": "Au Sc Sn Sc Sn Au Au Sc Sn Sc Sn Au Au Sc Sn Sc Sn Au Au Sc Sn Sc Sn Au Au Sc Sn Sc Sn Au Au Sc Sn Sc Sn Au Au Sc Sn Sc Sn Au Au Sc Sn Sc Sn Au Au Sc Sn Sc Sn Au Au Sc Sn Sc Sn Au Au Sc Sn Sc Sn Au Au Sc Sn Sc Sn Au Au Sc Sn Sc Sn Au Au Sc Sn Sc Sn Au Er As Er As Er As Er As Er As Er As Er As Er As Er As Er As Er As Er As Er As Er As Er As Er As Er As Er As Er As Er As Er As Er As Er As Er As Er As", "substrate_atoms": 84, "positions_from_the_learned_potential_A": [[-0.0, 2.28, 7.48], [-4.56, 4.4, 8.73], [-2.46, 2.28, 8.51], [-9.12, 4.72, 8.74], [-6.66, 2.28, 8.51], [-6.84, 4.56, 10.26], [-2.28, 4.56, 10.26], [-6.84, 2.28, 11.85], [-9.12, 4.57, 11.88], [-2.28, 2.28, 11.85], [-9.12, 9.12, 11.88], [0.0, 2.28, 13.46], [0.0, 6.84, 13.46], [-4.56, 4.56, 15.08], [-2.28, 2.28, 15.08], [0.0, 4.56, 15.08], [-6.84, 2.28, 15.08], [-6.84, 4.56, 16.69], [-2.28, 4.56, 16.69], [-6.84, 2.28, 18.3], [-0.0, 4.56, 18.3], [-6.84, 6.84, 18.3], [-4.56, 4.56, 18.3], [0.0, 2.28, 19.91], [-9.12, 6.84, 19.91], [-4.56, 4.56, 21.53], [-2.28, 2.28, 21.53], [0.0, 4.56, 21.53], [-2.28, 6.84, 21.53], [-6.84, 4.56, 23.14], [-2.28, 4.56, 23.14], [-2.32, 6.84, 24.75], [-9.11, 4.56, 24.74], [-2.24, 2.28, 24.75], [-9.12, 0.01, 24.75], [-9.05, 2.31, 26.35], [-0.03, 6.84, 26.34], [-0.22, 0.02, 27.92], [-6.9, 6.74, 28.01], [-9.01, 4.6, 28.0], [-6.78, 2.39, 28.01], [-2.28, 4.56, 29.28], [-4.56, 6.84, 7.48], [-9.12, 8.96, 8.73], [-7.02, 6.84, 8.51], [-4.56, 0.16, 8.74], [-2.1, 6.84, 8.51], [-2.28, 9.12, 10.26], [-6.84, 9.12, 10.26], [-2.28, 6.84, 11.85], [-4.56, 0.0, 11.88], [-6.84, 6.84, 11.85], [-4.56, 4.56, 11.88], [-4.56, 6.84, 13.46], [-4.56, 2.28, 13.46], [0.0, 0.0, 15.08], [-6.84, 6.84, 15.08], [-4.56, 0.0, 15.08], [-2.28, 6.84, 15.08], [-2.28, 0.0, 16.69], [-6.84, 0.0, 16.69], [-2.28, 6.84, 18.3], [-4.56, 9.12, 18.3], [-2.28, 2.28, 18.3], [-0.0, 9.12, 18.3], [-4.56, 6.84, 19.91], [-4.56, 2.28, 19.91], [0.0, 0.0, 21.53], [-6.84, 6.84, 21.53], [-4.56, 0.0, 21.53], [-6.84, 2.28, 21.53], [-2.28, 9.12, 23.14], [-6.84, 0.0, 23.14], [-6.8, 2.29, 24.73], [-4.56, 9.12, 24.74], [-6.88, 6.84, 24.73], [-4.57, 4.56, 24.74], [-4.64, 6.81, 26.34], [-4.53, 2.29, 26.33], [-4.66, 4.53, 28.0], [-2.22, 2.18, 27.93], [-4.34, 9.1, 27.9], [-2.34, 6.94, 27.94], [-6.84, 0.0, 29.31], [-6.82, 4.55, 42.77], [-4.09, 3.64, 42.92], [-4.09, 3.64, 39.97], [-6.82, 4.55, 39.94], [-6.82, 4.55, 37.06], [-4.09, 3.63, 37.06], [-4.09, 3.68, 34.14], [-6.83, 4.55, 34.07], [-6.83, 4.55, 31.08], [-4.12, 3.74, 31.12], [-3.18, 6.37, 42.77], [-0.44, 5.46, 42.92], [-0.44, 5.46, 39.97], [-3.18, 6.37, 39.94], [-3.17, 6.37, 37.06], [-0.44, 5.46, 37.06], [-0.44, 5.42, 34.14], [-3.17, 6.38, 34.16], [-3.19, 6.5, 31.32], [-0.42, 5.36, 31.11], [-5.0, 0.9, 42.77], [-2.26, 9.11, 42.92], [-2.26, 9.11, 39.97], [-5.0, 0.9, 39.94], [-5.0, 0.9, 37.06], [-2.26, 9.11, 37.06], [-2.26, 9.11, 34.17], [-5.0, 0.93, 34.21], [-4.94, 1.0, 31.43], [-2.26, 9.11, 31.22], [-1.35, 2.73, 42.77], [-7.73, 1.81, 42.92], [-7.73, 1.81, 39.97], [-1.35, 2.72, 39.94], [-1.35, 2.72, 37.06], [-7.73, 1.81, 37.06], [-7.74, 1.81, 34.16], [-1.36, 2.72, 34.16], [-1.35, 2.6, 31.31], [-7.77, 1.73, 31.24], [-8.65, 8.2, 42.77], [-5.91, 7.29, 42.92], [-5.91, 7.28, 39.97], [-8.65, 8.2, 39.94], [-8.65, 8.19, 37.06], [-5.91, 7.28, 37.06], [-5.91, 7.29, 34.16], [-8.65, 8.17, 34.21], [-8.71, 8.1, 31.43], [-5.88, 7.37, 31.22]], "relaxed_positions_A": [[-0.0, 2.28, 7.48], [-4.56, 4.4, 8.73], [-2.46, 2.28, 8.51], [-9.12, 4.72, 8.74], [-6.66, 2.28, 8.51], [-6.84, 4.56, 10.26], [-2.28, 4.56, 10.26], [-6.84, 2.28, 11.85], [-9.12, 4.57, 11.88], [-2.28, 2.28, 11.85], [-9.12, 9.12, 11.88], [0.0, 2.28, 13.46], [0.0, 6.84, 13.46], [-4.56, 4.56, 15.08], [-2.28, 2.28, 15.08], [0.0, 4.56, 15.08], [-6.84, 2.28, 15.08], [-6.84, 4.56, 16.69], [-2.28, 4.56, 16.69], [-6.84, 2.28, 18.3], [0.0, 4.56, 18.3], [-6.84, 6.84, 18.3], [-4.56, 4.56, 18.3], [0.0, 2.28, 19.91], [-9.12, 6.84, 19.91], [-4.56, 4.56, 21.53], [-2.28, 2.28, 21.53], [0.0, 4.56, 21.53], [-2.28, 6.84, 21.53], [-6.84, 4.56, 23.14], [-2.28, 4.56, 23.14], [-2.32, 6.83, 24.75], [-9.12, 4.56, 24.75], [-2.24, 2.29, 24.75], [-9.12, 0.0, 24.76], [-9.05, 2.3, 26.37], [-0.03, 6.83, 26.34], [-0.2, 0.01, 27.96], [-6.91, 6.73, 28.04], [-9.0, 4.59, 28.03], [-6.77, 2.39, 28.04], [-2.28, 4.56, 29.28], [-4.56, 6.84, 7.48], [-9.12, 8.96, 8.73], [-7.02, 6.84, 8.51], [-4.56, 0.16, 8.74], [-2.1, 6.84, 8.51], [-2.28, 9.12, 10.26], [-6.84, 9.12, 10.26], [-2.28, 6.84, 11.85], [-4.56, 0.0, 11.88], [-6.84, 6.84, 11.85], [-4.56, 4.56, 11.88], [-4.56, 6.84, 13.46], [-4.56, 2.28, 13.46], [0.0, 0.0, 15.08], [-6.84, 6.84, 15.08], [-4.56, 0.0, 15.08], [-2.28, 6.84, 15.08], [-2.28, 0.0, 16.69], [-6.84, 0.0, 16.69], [-2.28, 6.84, 18.3], [-4.56, 9.12, 18.3], [-2.28, 2.28, 18.3], [0.0, 9.12, 18.3], [-4.56, 6.84, 19.91], [-4.56, 2.28, 19.91], [0.0, 0.0, 21.53], [-6.84, 6.84, 21.53], [-4.56, 0.0, 21.53], [-6.84, 2.28, 21.53], [-2.28, 9.12, 23.14], [-6.84, 0.0, 23.14], [-6.81, 2.28, 24.74], [-4.57, 9.12, 24.76], [-6.87, 6.84, 24.74], [-4.56, 4.56, 24.75], [-4.63, 6.82, 26.36], [-4.53, 2.29, 26.34], [-4.67, 4.53, 28.02], [-2.23, 2.17, 27.95], [-4.36, 9.11, 27.95], [-2.33, 6.95, 27.95], [-6.84, -0.0, 29.34], [-6.83, 4.56, 42.65], [-4.09, 3.65, 42.8], [-4.09, 3.64, 39.85], [-6.83, 4.56, 39.82], [-6.83, 4.55, 36.93], [-4.09, 3.64, 36.93], [-4.09, 3.68, 34.06], [-6.83, 4.55, 34.0], [-6.83, 4.55, 31.07], [-4.14, 3.73, 31.08], [-3.18, 6.38, 42.65], [-0.45, 5.47, 42.8], [-0.45, 5.47, 39.85], [-3.18, 6.38, 39.82], [-3.18, 6.38, 36.93], [-0.45, 5.47, 36.93], [-0.45, 5.42, 34.06], [-3.17, 6.38, 34.08], [-3.19, 6.51, 31.27], [-0.4, 5.38, 31.08], [-5.01, 0.91, 42.65], [-2.27, 9.12, 42.8], [-2.27, 9.12, 39.85], [-5.01, 0.91, 39.82], [-5.01, 0.91, 36.93], [-2.27, 9.12, 36.93], [-2.27, 9.12, 34.11], [-5.0, 0.94, 34.12], [-4.96, 1.0, 31.38], [-2.27, 9.12, 31.18], [-1.36, 2.73, 42.65], [-7.74, 1.82, 42.8], [-7.74, 1.82, 39.85], [-1.36, 2.73, 39.82], [-1.36, 2.73, 36.93], [-7.74, 1.82, 36.93], [-7.74, 1.82, 34.09], [-1.37, 2.73, 34.08], [-1.36, 2.61, 31.27], [-7.8, 1.74, 31.21], [-8.66, 8.21, 42.65], [-5.92, 7.29, 42.8], [-5.92, 7.29, 39.85], [-8.66, 8.2, 39.82], [-8.66, 8.2, 36.93], [-5.92, 7.29, 36.93], [-5.92, 7.29, 34.09], [-8.66, 8.17, 34.12], [-8.7, 8.11, 31.38], [-5.87, 7.37, 31.2]], "largest_force_eV_per_A": 0.012}, "notes_on_the_results": {"warnings": ["Alone, the slab of ScAuSn has states deep in its gap, as a face that isn't fully reconstructed does. Its bare levels, the dipole and the work may therefore be far from a real surface's, and so may the line-up where the crystals hardly bond.", "The Fermi level has reached r²SCAN's own valence band, whose carriers hold it back, so the barriers are less sure. The edges are read just behind the relaxed atoms.", "A negative barrier's size isn't reliable, since the edges were corrected after the charge had settled, and the k-mesh misses the band's extremum. It means that there is little or no barrier, and that the other is about the gap.", "ErAs has few states at its Fermi level, which its faces, strain or doping can therefore move, and it's calculated without spin–orbit coupling."]}, "run_times": ["structure search with the learned potential PET-MAD and D3 (134 atoms): 125 s on 16 vCPUs (AMD EPYC).", "r²SCAN+rVV10 potentials and edges of a bulk crystal in our DFT code (3 atoms): 4 s on 16 vCPUs (AMD EPYC).", "HSE06 band edges of a bulk crystal in our DFT code (3 atoms): 10 s on 16 vCPUs (AMD EPYC).", "r²SCAN+rVV10 relaxation of a slab in our DFT code, 3 runs (50 to 134 atoms): 81 to 450 s each on 16 vCPUs (Intel Xeon).", "r²SCAN+rVV10 single point of a slab in our DFT code, 2 runs (84 to 134 atoms): 125 to 685 s each on 60 vCPUs (Intel Xeon).", "r²SCAN+rVV10 single point of a slab in our DFT code (50 atoms): 141 s on 16 vCPUs (Intel Xeon)."]}